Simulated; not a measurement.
{"reaction": "YCl3 + Zn(C2H5)2 → Y(C2H5)Cl2 + Zn(C2H5)Cl", "what": "Exchange of ligands in the gas: Cl on Y changes places with C2H5 on the Zn of Zn(C2H5)2.", "about": "One reaction of two uncharged molecules in the gas. The first is a precursor for atomic layer or chemical vapour deposition, a fragment of one or the product of its earlier exchanges, and the other a co-reactant, etchant, by-product or radical that it may meet. Such reactions run where doses overlap, and are only analogues of those on a surface. The reaction was listed by rule, so the same pair may react faster in another way, and its molecules may never have been made. Each is taken as a monomer, though some, such as BH3 and many of Al's, dimerise. Formulas show which atoms are joined, and no multiple bonds.", "method": {"program": "PySCF 2.15.1, in Gaussian basis sets with density fitting. Elements beyond Kr have scalar-relativistic core potentials, and lighter ones no relativity.", "search": "The learned potential OrbMol-v2 searched each molecule's shapes, conformers and spins. It sought the path from random guesses with the bonds half made, and by drawing the free molecules together, and followed each saddle down on both sides. Isomers of one complex are taken to interconvert freely.", "structures": "The lowest few forms of each molecule and the lowest path's saddles were relaxed in ωB97X-D3(BJ), in def2-TZVP with def2-SVP on C and H. So were that path's intermediates, and the reactants' complex and the deepest one where the potential binds them by over 34 kJ/mol, in one whole spin. That functional also gave the harmonic vibrations (by finite differences), the dipoles, the Mayer bond orders and the Hirshfeld charges, whose free atoms are spherical, spin-restricted Hartree–Fock ones.", "energies": "Single points on those structures in def2-TZVPD, with no counterpoise correction. ωB97M-V is the main method, and each molecule has the spin that is lowest in it. Open shells are unrestricted, and so is a singlet saddle, pair's complex or molecule with a partly filled d shell, where ωB97X-D3(BJ) finds that lower. Those states were tested for stability only in that functional, from which the others start. The d⁰ molecules of Cr, Ru and Os were tested too, unless a doubt says otherwise, but are taken as open shells only where all four functionals prefer that by 8 kJ/mol or more, since exact exchange favours it. Other singlet molecules are restricted and untested. r²SCAN has no exact exchange, and usually puts barriers too low. Spin–orbit coupling is left out, but for the levels of free O, OH and halogen atoms, which are from separate first-order PBE0 runs in our DFT code.", "CCSD(T)": "On restricted Hartree–Fock orbitals with a frozen core, in def2-TZVPP, plus MP2's change on going to def2-QZVPP. It isn't extrapolated to a complete basis. Transition metals' outer s and p shells, and the d shells of Ga to Br and In to I, are correlated in these valence bases with no counterpoise correction, which overbinds their saddles and complexes (by up to 26 kJ/mol, or 39%, in a few tests in MP2).", "thermal_terms": "Ideal gases at 1 bar, of rigid rotors with unscaled harmonic vibrations, each in one conformer. The entropy of modes under about 100 cm⁻¹ is damped by Grimme's formula. All the methods share these terms.", "rates": "Transition-state theory from the free reactants over each saddle, with Eckart's tunnelling. That is in series with their meeting, as hard spheres 5 Å across, and with the products' parting, by detailed balance with such a meeting (or for a single product, with its falling apart at kT/h). They're forward rates, in the limit of high pressure, with any complex in a steady state. An error of 10 kJ/mol changes one eightfold at 300 °C. The shared entropies' error can be tenfold too, and isn't in the spread."}, "known_errors": ["Against measurements on small molecules, ωB97M-V missed three of our five marks. Its reaction enthalpies are off by 7 kJ/mol on average (8%) in 27 cases with no transition metal, which passed, and by 20 (24%) in 14 with one, which missed. Its 16 rates of abstraction are off threefold on average, which passed. Its 12 other rates are off twentyfold, and their changes between like cases by 106%, which missed. The worst are its only two of transition metals: Ti(NMe2)4 with NH3 is ten million times too slow, for no known reason, and Fe(CO)4 with H2, which changes spin, 20,000 times too fast. Its 20 activation energies are off by 7 kJ/mol (42%), which missed. In that order CCSD(T), which lacks that Ti case, is off by 6%, 16%, elevenfold, eightfold and 21%. Four more cases have no calculated rate. Nearly all the rates are of silanes and germanes, and none is of Mo, W, Ru, Rh or Ir, nor of an exchange between centres, a silylation, an addition to an oxo or a transfer of O.", "In 47 random cases with a rate, most of them small, a separate search from other random starts gave one over ten times higher in 1 (2%), by 300,000 times, and over ten times lower in 2.", "DFT refines only the potential's lowest saddle for a stage, unless that fails. "], "molecules": {"YCl3": {"spin": "singlet", "reacting_bonds": ["Y–Cl 2.43 Å, order 1.02"], "charges_e": ["Y +0.87"], "dipole_D": 0.06, "symmetry_number": 6}, "Zn(C2H5)2": {"spin": "singlet", "reacting_bonds": ["Zn–C 1.96 Å, order 0.97"], "charges_e": ["Zn +0.48"], "dipole_D": 0.13, "symmetry_number": 2}, "Y(C2H5)Cl2": {"spin": "singlet", "reacting_bonds": ["Y–C 2.28 Å, order 0.93"], "charges_e": ["Y +0.78"], "dipole_D": 3.0, "symmetry_number": 1}, "Zn(C2H5)Cl": {"spin": "singlet", "reacting_bonds": ["Zn–Cl 2.11 Å, order 1.02"], "charges_e": ["Zn +0.50"], "dipole_D": 2.61, "symmetry_number": 1}}, "reaction_enthalpy_at_298_K_kJ_mol": {"ωB97M-V": 60.9, "PW6B95-D3(BJ)": 58.6, "PBE0-D3(BJ)": 59.2, "r²SCAN-D4": 59.9, "CCSD(T)": 64.5, "range": "5.9 kJ/mol, 10% of their mean size", "signs": "agree"}, "of_which_zero_point_kJ_mol": -3.1, "reaction_entropy_at_298_K_J_mol_K": 7.3, "ωB97M-V_reaction_free_energy_at_1_bar_kJ_mol": {"100 °C": 58.1, "200 °C": 57.1, "300 °C": 56.1, "400 °C": 55.1}, "paths": [{"whole_spin": "singlet", "tries": 88, "path": "The lowest found. A lower one may exist.", "stages": [{"no_barrier": "On the potential the free products can fall together into the reactants' complex with no barrier. ωB97X-D3(BJ) single points at 26 places on that approach, from +2 to -219 kJ/mol over those molecules in their lowest spins, show none over 4 kJ/mol, though one between two of them wouldn't show, and that functional and basis tend to bind more than ωB97M-V does."}], "lowest_complexes_found": [{"what": "the reactants' complex", "enthalpy_over_the_free_reactants_at_298_K_kJ_mol": {"ωB97M-V": -109.4, "PW6B95-D3(BJ)": -114.4, "PBE0-D3(BJ)": -109.4, "r²SCAN-D4": -111.3, "range": "5.0 kJ/mol, 4% of their mean size", "signs": "agree"}, "entropy_at_298_K_J_mol_K": -178.6, "parting": ["Y–Cl 2.49 Å, order 0.84", "Zn–C 2.11 Å, order 0.65"], "forming": ["Y–C 2.42 Å, order 0.42", "Zn–Cl 2.68 Å, order 0.23"], "other_bonds_between_the_two": ["Y–C 2.82 Å, order 0.15", "Cl–Zn 2.74 Å, order 0.19"], "charge_on_the_first_reactants_atoms_e": -0.18}]}], "rates": {"no_saddle": "The methods enter only by the reaction's free energy, so their agreement says nothing of the rate's error.", "°C": [100, 200, 300, 400], "log10_rate_constant_cm3_per_molecule_and_s": {"ωB97M-V": [-17.7, -15.9, -14.6, -13.7], "PW6B95-D3(BJ)": [-17.4, -15.6, -14.4, -13.6], "PBE0-D3(BJ)": [-17.5, -15.7, -14.5, -13.6], "r²SCAN-D4": [-17.6, -15.7, -14.5, -13.7], "CCSD(T)": [-18.2, -16.2, -14.9, -14.0], "range": [0.8, 0.6, 0.5, 0.4]}, "ωB97M-V_log10_chance_per_collision": [-8.1, -6.3, -5.1, -4.3], "ωB97M-V_limited_at_300_°C_by": "the products' parting, so this is only a ceiling, and the need to line up can make the real rate far lower"}, "run_times": ["search over shapes, conformers and spins, with the learned potential OrbMol-v2, 4 runs (4 to 15 atoms): 12 to 30 s each on 4 vCPUs (AMD EPYC, Intel Xeon).", "ωB97X-D3(BJ) relaxations and vibrations, and single points in four functionals, in PySCF, 3 runs (4 to 15 atoms): 78 to 303 s each on 8 vCPUs (AMD EPYC).", "ωB97X-D3(BJ) relaxations and vibrations, and single points in four functionals, in PySCF (9 atoms): 205 s on 4 vCPUs (AMD EPYC).", "search for a reaction's path, with the learned potential OrbMol-v2 (19 atoms): 489 s on 16 vCPUs (AMD EPYC).", "ωB97X-D3(BJ) single points along a path, in PySCF (19 atoms): 315 s on 16 vCPUs (AMD EPYC).", "ωB97X-D3(BJ) relaxation of a complex, its vibrations, and single points in four functionals, in PySCF (19 atoms): 1,500 s on 16 vCPUs (AMD EPYC).", "CCSD(T) in a triple-zeta basis, and MP2 in that and a quadruple-zeta one, in PySCF, 3 runs (4 to 10 atoms): 117 to 549 s each on 8 vCPUs (AMD EPYC).", "CCSD(T) in a triple-zeta basis, and MP2 in that and a quadruple-zeta one, in PySCF (15 atoms): 1,568 s on 16 vCPUs (AMD EPYC)."]}